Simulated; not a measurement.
{"formula": "Ba4CaCu3O9", "space_group": "Pm-3n", "property": "Bader charges", "method": {"name": "r²SCAN, with Bader's analysis of the density", "program": "our DFT code", "known_error": "In our tests on over 100 crystals, our DFT code's and VASP's mean charges of an element differed by 0.01 e in the median, and by about 0.3 e at most, in perchlorates, where our DFT code's match a calculation with all the electrons."}, "notes": ["Sites are numbered by element in the order of the structure's list, and are given only where an element's atoms differ by 0.05 e or more.", "A Bader charge is not an oxidation state: in a salt it's usually smaller, and in an alloy it also counts how the atoms share the space.", "Our own script averages the atoms' charges, and gives any maximum of the density on a bond between two like atoms of a non-metal or metalloid to those atoms.", "Electrons between the atoms, as in an electride, count as an atom's unless the density has a maximum there."], "caution": "The crystal's structure or ground state is in some doubt; see the notes after the results.", "values": {"mean_charges_e": {"Ba": 1.54, "Ca": 1.54, "Cu": 1.06, "O": -1.21}, "charges_of_unlike_sites_e": {"O1": -1.13, "O2": -1.25}, "mean_basin_volumes_Å3": {"Ba": 23.2, "Ca": 10.3, "Cu": 12.6, "O": 13.4}}, "structure": {"cell": {"a": 8.058}, "sites": [["Ba", "8e", 0.25, 0.25, 0.25], ["Ca", "2a", 0, 0, 0], ["Cu", "6b", 0, 0.5, 0.5], ["O", "6c", 0.25, 0, 0.5], ["O", "12f", 0.2785, 0, 0]], "relaxed_in": "r²SCAN", "starting_structure": "a guess, made by putting other elements into another crystal's structure, and relaxing or resizing it with learned potentials"}, "ground_state": {"method": "r²SCAN", "program": "our DFT code", "energy_above_hull_meV_per_atom": 15, "magnetic_order": "none"}, "notes_on_the_results": {"notes": ["The remaining notes are on the crystal's structure and ground state.", "By the formula's charges, there are holes on its Cu or its anions, which r²SCAN may spread too far. So the real crystal may have moments or a gap, as most other salts with such holes do in our calculations."]}, "run_times": {"this_property": ["Our DFT code, r²SCAN single point with Bader charges (34 atoms, 256 k-points): 24 s on 16 vCPUs (AMD EPYC)."]}}